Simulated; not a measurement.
{"material": "F-43m AlP(110) on R-3m B₆P(01-12)", "family": "junctions of semiconductors and insulators", "design": {"substrate": "B6P", "film": "AlP", "fit": 1}, "method": "One abrupt interface between two stoichiometric slabs in vacuum, at 0 K, with the film strained to the substrate. Indices are on the axes of each space group's standard setting. Each crystal was relaxed beforehand in r²SCAN+rVV10 in VASP. The learned potential PET-MAD ranked its faces and endings, and with D3 chose the arrangement, and but for magnetic metals and some other magnets set the film's thinning and inner displacements and each slab's far face, which DFT holds as they are. r²SCAN+rVV10 in our DFT code (PAW, 480 eV, dipole correction) relaxed up to 6 Å on each side of the interface, and the same atoms of each slab alone, for up to three pairs of endings. The values are those of the pair with the highest work of separation less the cost of its two cuts, which is the potential's less what the bare slabs gain in DFT. Band edges are those of the unstrained bulk crystals in HSE06, plus any spin–orbit shift from r²SCAN in VASP, lined up by the atoms' potentials in each slab's middle, and followed to the interface along any field there.", "check_against_measurements": {"summary": "The valence offsets were compared with published measurements on 103 pairs, whatever face was measured, and the conduction offsets on 40, many of them derived from measured gaps. They were 0.91 and 0.93 eV off (root mean square). Half of the valence offsets were within 0.38 eV, but 19 missed by over 1 eV, and the worst by 3.9 eV. Sorted afterwards, those with a face that is said to be made neutral by a partly filled plane, or with a warning of a field, did no better than predicting no change, and those with a gap of over 6 eV were about 1.2 eV off. The work and the dipole are unchecked. About a fifth of the library was added after this comparison: most of its magnets, ordered alloys and semimetals, every crystal of over 24 atoms, and those with Pr, Nd or a noble gas.", "properties": {"valence offset": {"bar": "missed, with a mean error in a change of 0.92 eV, against a bar of 0.35 and 1.76 for predicting no change", "least_change_taken_as_resolved": "0.95 eV"}, "conduction offset": {"bar": "missed, with a mean error in a change of 0.70 eV, against a bar of 0.35 and 1.42 for predicting no change", "least_change_taken_as_resolved": "0.95 eV"}}}, "known_limit": "Our DFT code often warns that a k-mesh, which is shifted off Γ, lacks the crystal's symmetry. For 107 bulk crystals with that warning, the HSE06 gaps were within 0.1 eV of VASP's. Its effect on the slabs is untested.", "warnings": ["Nothing tests how far the two crystals would react in time, or whether this interface could be grown. Other faces, endings or oxygen contents can give very different values."], "substrate": {"formula": "B6P", "space_group": "R-3m", "lattice_lengths_A": [5.972, 5.972, 11.814], "face": "(01-12)", "cells_in_the_ending": 1, "outer_planes_before_relaxing": "B₃, P at 0.7 Å, B₃ at 1.1 Å, B₃ at 1.7 Å", "on_the_relaxed_bare_face": "each element's outermost atom lies at a depth of 0.0 Å for B and 0.4 Å for P", "hse06_gap_eV": 3.2, "r2scan_rvv10_gap_without_spin_orbit_coupling_eV": 2.64, "spin_orbit_coupling_included": false, "bare_ionisation_energy_eV": 6.59, "bare_electron_affinity_eV": 3.39}, "film": {"formula": "AlP", "space_group": "F-43m", "lattice_lengths_A": [5.464, 5.464, 5.464], "face": "(110)", "cells_in_the_ending": 1, "outer_planes_before_relaxing": "AlP, AlP at 1.9 Å", "on_the_relaxed_bare_face": "each element's outermost atom lies at a depth of 0.0 Å for P and 0.6 Å for Al", "note": "The lattice lengths are the unstrained crystal's, and the bare levels the strained film's.", "hse06_gap_eV": 2.27, "r2scan_rvv10_gap_without_spin_orbit_coupling_eV": 1.86, "spin_orbit_coupling_included": false, "bare_ionisation_energy_eV": 6.25, "bare_electron_affinity_eV": 3.99}, "fit": "3 cells of AlP(110) on 2 of B₆P(01-12), with [001] along [01-1-1], in 62.5 Å² and 200 atoms; the film is strained by +3.1% and −4.2% in the plane and +1.2% along its normal", "values": {"valence_offset_eV": 0.59, "conduction_offset_eV": -0.34, "work_of_separation_J_per_m2": 2.26, "shortest_distance_across_A": 1.94, "interface_dipole_eV": 0.26, "alignment": "straddling (type I), with the lower conduction edge in AlP and the higher valence edge in AlP"}, "standard_errors": {}, "definitions": {"valence_offset_eV": "The film's valence edge less the substrate's.", "conduction_offset_eV": "The film's conduction edge less the substrate's.", "work_of_separation_J_per_m2": "The energy to part the interface into two relaxed slabs, with the film still strained.", "shortest_distance_across_A": "The shortest distance between an atom of the substrate and one of the film.", "interface_dipole_eV": "How far joining raises the film's levels against the substrate's, from where a common vacuum level puts them."}, "search": ["the learned potential PET-MAD, with D3's dispersion, relaxed 32 placings, and has a work of separation of 2.57 J/m² for this one", "B₆P ends, before relaxing and in one cell of its face, in B₃, P at 0.7 Å, B₃ at 1.1 Å, B₃ at 1.7 Å", "AlP ends, before relaxing and in one cell of its face, in AlP, AlP at 1.9 Å"], "other_endings": [], "bonding": "shortest distance across 1.94 Å (P–B, the film's atom first); contacts within 1.17 times their covalent radii and 0.7 Å of both atoms' shortest: P–B 4.8 per nm² at 1.94–2.03 Å, Al–B 3.2 per nm² at 2.13–2.20 Å, Al–P 3.2 per nm² at 2.40–2.64 Å", "structure": {"cell_A": [[5.234, 0.0, 0.0], [0.0, 11.945, 0.0], [0.0, 0.0, 51.2]], "symbols": "B B B P B B B B B B P B B B B B B P B B B B B B P B B B B B B P B B B B B B P B B B B B B P B B B B B B P B B B B B B P B B B B B B P B B B B B B P B B B B B B P B B B B B B P B B B B B B P B B B B B B P B B B B B B P B B B B B B P B B B B B B P B B B B B B P B B B B B B P B B B Al P Al P Al P Al P Al P Al P Al P Al P Al P Al P Al P Al P Al P Al P Al P Al P Al P Al P Al P Al P Al P Al P Al P Al P Al P Al P Al P Al P Al P Al P", "substrate_atoms": 140, "positions_from_the_learned_potential_A": [[3.92, 2.99, 6.87], [0.07, 2.18, 6.98], [0.07, 3.8, 6.99], [2.77, 0.0, 7.23], [3.85, 1.52, 7.74], [3.85, 4.46, 7.75], [1.21, 2.99, 8.07], [2.89, 2.99, 8.24], [0.22, 4.43, 8.56], [0.23, 1.54, 8.56], [1.27, 0.0, 8.88], [3.98, 3.92, 9.45], [3.98, 2.05, 9.45], [0.23, 2.99, 9.57], [2.07, 0.0, 10.61], [3.54, 5.03, 10.71], [3.55, 0.94, 10.71], [1.08, 2.98, 11.29], [2.08, 4.58, 11.64], [2.08, 1.39, 11.64], [4.62, 0.0, 11.93], [1.11, 0.0, 12.13], [3.65, 1.39, 12.41], [3.65, 4.58, 12.41], [4.64, 2.99, 12.76], [2.18, 0.94, 13.35], [2.18, 5.03, 13.35], [3.67, 0.0, 13.46], [0.23, 2.99, 14.48], [1.72, 2.05, 14.6], [1.72, 3.92, 14.6], [4.5, 0.0, 15.18], [0.25, 1.59, 15.53], [0.25, 4.38, 15.53], [2.79, 2.99, 15.82], [4.51, 2.99, 16.02], [1.82, 4.38, 16.3], [1.82, 1.59, 16.3], [2.81, 0.0, 16.65], [0.35, 3.92, 17.24], [0.35, 2.05, 17.24], [1.84, 2.99, 17.35], [3.64, 0.0, 18.38], [5.13, 5.03, 18.49], [5.13, 0.94, 18.49], [2.67, 2.99, 19.07], [3.66, 4.58, 19.42], [3.66, 1.39, 19.42], [0.97, 0.0, 19.71], [2.69, 0.0, 19.91], [5.23, 1.39, 20.19], [5.23, 4.58, 20.19], [0.98, 2.99, 20.51], [3.76, 0.94, 21.13], [3.76, 5.03, 21.12], [0.01, 11.94, 21.23], [1.8, 2.98, 22.22], [3.28, 2.05, 22.35], [3.28, 3.91, 22.35], [0.85, 11.91, 22.93], [1.8, 1.56, 23.25], [1.8, 4.4, 23.26], [4.35, 2.98, 23.56], [0.84, 2.98, 23.66], [3.38, 4.4, 24.05], [3.38, 1.56, 24.05], [4.44, 5.92, 24.44], [1.92, 3.82, 24.9], [1.92, 2.14, 24.9], [3.41, 2.98, 24.98], [3.92, 8.96, 6.87], [0.07, 8.15, 6.98], [0.07, 9.77, 6.99], [2.77, 5.97, 7.23], [3.85, 7.49, 7.74], [3.85, 10.43, 7.75], [1.21, 8.96, 8.07], [2.89, 8.96, 8.24], [0.22, 10.4, 8.56], [0.23, 7.52, 8.56], [1.27, 5.97, 8.88], [3.98, 9.89, 9.45], [3.98, 8.02, 9.45], [0.23, 8.96, 9.57], [2.07, 5.97, 10.61], [3.54, 11.0, 10.71], [3.55, 6.92, 10.71], [1.08, 8.96, 11.29], [2.08, 10.55, 11.64], [2.08, 7.37, 11.64], [4.62, 5.97, 11.93], [1.11, 5.97, 12.13], [3.65, 7.37, 12.41], [3.65, 10.55, 12.41], [4.64, 8.96, 12.76], [2.18, 6.91, 13.35], [2.18, 11.01, 13.35], [3.67, 5.97, 13.46], [0.23, 8.96, 14.48], [1.72, 8.02, 14.6], [1.72, 9.9, 14.6], [4.5, 5.97, 15.18], [0.25, 7.56, 15.53], [0.25, 10.35, 15.53], [2.79, 8.96, 15.82], [4.51, 8.96, 16.02], [1.82, 10.35, 16.3], [1.82, 7.56, 16.3], [2.81, 5.97, 16.65], [0.35, 9.9, 17.24], [0.35, 8.02, 17.24], [1.84, 8.96, 17.35], [3.64, 5.97, 18.38], [5.13, 11.01, 18.49], [5.13, 6.91, 18.49], [2.67, 8.96, 19.07], [3.66, 10.55, 19.42], [3.66, 7.37, 19.42], [0.97, 5.97, 19.71], [2.69, 5.97, 19.91], [5.23, 7.37, 20.19], [5.23, 10.55, 20.19], [1.0, 8.96, 20.57], [3.76, 6.91, 21.13], [3.76, 11.0, 21.13], [0.01, 5.98, 21.23], [1.87, 8.95, 22.3], [3.36, 8.01, 22.4], [3.36, 9.9, 22.4], [0.85, 6.0, 22.93], [1.9, 7.55, 23.36], [1.9, 10.36, 23.36], [4.45, 8.96, 23.61], [0.95, 8.95, 23.81], [3.49, 10.35, 24.11], [3.49, 7.56, 24.11], [4.44, 0.04, 24.44], [2.08, 9.84, 25.04], [2.08, 8.06, 25.04], [3.62, 8.95, 25.16], [3.21, 6.95, 43.74], [4.27, 4.96, 44.33], [0.19, 4.96, 42.27], [1.49, 6.95, 42.18], [2.83, 6.95, 40.22], [4.13, 4.96, 40.26], [0.19, 4.96, 38.29], [1.48, 6.95, 38.29], [2.81, 6.95, 36.34], [4.1, 4.96, 36.34], [0.19, 4.96, 34.38], [1.48, 6.95, 34.38], [2.81, 6.95, 32.43], [4.1, 4.96, 32.43], [0.16, 4.95, 30.44], [1.47, 6.91, 30.5], [2.8, 7.02, 28.58], [4.1, 5.01, 28.41], [0.22, 5.26, 26.45], [1.44, 7.21, 26.67], [3.21, 10.93, 43.74], [4.27, 8.94, 44.33], [0.19, 8.94, 42.27], [1.49, 10.93, 42.18], [2.83, 10.93, 40.22], [4.13, 8.94, 40.26], [0.19, 8.94, 38.29], [1.48, 10.93, 38.29], [2.81, 10.93, 36.34], [4.1, 8.94, 36.34], [0.19, 8.94, 34.38], [1.48, 10.93, 34.38], [2.81, 10.93, 32.43], [4.1, 8.94, 32.43], [0.26, 8.94, 30.57], [1.46, 10.98, 30.5], [2.79, 10.88, 28.58], [4.05, 8.95, 28.8], [5.05, 8.95, 26.73], [1.44, 10.7, 26.68], [3.21, 2.97, 43.74], [4.27, 0.98, 44.33], [0.19, 0.98, 42.27], [1.49, 2.97, 42.18], [2.83, 2.97, 40.22], [4.13, 0.98, 40.26], [0.19, 0.98, 38.29], [1.48, 2.97, 38.29], [2.81, 2.97, 36.34], [4.1, 0.98, 36.34], [0.19, 0.98, 34.38], [1.48, 2.97, 34.38], [2.81, 2.97, 32.43], [4.1, 0.98, 32.43], [0.16, 1.0, 30.44], [1.51, 2.97, 30.41], [2.86, 2.98, 28.44], [4.1, 0.94, 28.41], [0.22, 0.7, 26.45], [1.22, 2.98, 26.64]], "relaxed_positions_A": [[3.92, 2.99, 6.87], [0.07, 2.18, 6.98], [0.07, 3.8, 6.99], [2.77, 0.0, 7.23], [3.85, 1.52, 7.74], [3.85, 4.46, 7.75], [1.21, 2.99, 8.07], [2.89, 2.99, 8.24], [0.22, 4.43, 8.56], [0.23, 1.54, 8.56], [1.27, 0.0, 8.88], [3.98, 3.92, 9.45], [3.98, 2.05, 9.45], [0.23, 2.99, 9.57], [2.07, 0.0, 10.61], [3.54, 5.03, 10.71], [3.55, 0.94, 10.71], [1.08, 2.98, 11.29], [2.08, 4.58, 11.64], [2.08, 1.39, 11.64], [4.62, 0.0, 11.93], [1.11, 0.0, 12.13], [3.65, 1.39, 12.41], [3.65, 4.58, 12.41], [4.64, 2.99, 12.76], [2.18, 0.94, 13.35], [2.18, 5.03, 13.35], [3.67, 0.0, 13.46], [0.23, 2.99, 14.48], [1.72, 2.05, 14.6], [1.72, 3.92, 14.6], [4.5, 0.0, 15.18], [0.25, 1.59, 15.53], [0.25, 4.38, 15.53], [2.79, 2.99, 15.82], [4.51, 2.99, 16.02], [1.82, 4.38, 16.3], [1.82, 1.59, 16.3], [2.81, 0.0, 16.65], [0.35, 3.92, 17.24], [0.35, 2.05, 17.24], [1.84, 2.99, 17.35], [3.64, 0.0, 18.38], [5.13, 5.03, 18.49], [5.13, 0.94, 18.49], [2.67, 2.99, 19.07], [3.66, 4.58, 19.42], [3.66, 1.39, 19.42], [0.97, 0.0, 19.71], [2.69, 0.0, 19.91], [5.23, 1.39, 20.19], [5.23, 4.58, 20.19], [0.98, 2.98, 20.53], [3.76, 0.93, 21.15], [3.76, 5.03, 21.09], [0.03, 11.94, 21.27], [1.8, 2.97, 22.23], [3.29, 2.04, 22.41], [3.29, 3.91, 22.28], [0.83, 11.94, 23.06], [1.82, 1.61, 23.39], [1.83, 4.44, 23.16], [4.36, 3.03, 23.56], [0.86, 3.06, 23.72], [3.4, 4.47, 23.89], [3.4, 1.65, 24.17], [4.44, 5.92, 24.44], [2.03, 3.96, 24.76], [1.96, 2.3, 25.04], [3.48, 3.19, 25.1], [3.92, 8.96, 6.87], [0.07, 8.15, 6.98], [0.07, 9.77, 6.99], [2.77, 5.97, 7.23], [3.85, 7.49, 7.74], [3.85, 10.43, 7.75], [1.21, 8.96, 8.07], [2.89, 8.96, 8.24], [0.22, 10.4, 8.56], [0.23, 7.52, 8.56], [1.27, 5.97, 8.88], [3.98, 9.89, 9.45], [3.98, 8.02, 9.45], [0.23, 8.96, 9.57], [2.07, 5.97, 10.61], [3.54, 11.0, 10.71], [3.55, 6.92, 10.71], [1.08, 8.96, 11.29], [2.08, 10.55, 11.64], [2.08, 7.37, 11.64], [4.62, 5.97, 11.93], [1.11, 5.97, 12.13], [3.65, 7.37, 12.41], [3.65, 10.55, 12.41], [4.64, 8.96, 12.76], [2.18, 6.91, 13.35], [2.18, 11.01, 13.35], [3.67, 5.97, 13.46], [0.23, 8.96, 14.48], [1.72, 8.02, 14.6], [1.72, 9.9, 14.6], [4.5, 5.97, 15.18], [0.25, 7.56, 15.53], [0.25, 10.35, 15.53], [2.79, 8.96, 15.82], [4.51, 8.96, 16.02], [1.82, 10.35, 16.3], [1.82, 7.56, 16.3], [2.81, 5.97, 16.65], [0.35, 9.9, 17.24], [0.35, 8.02, 17.24], [1.84, 8.96, 17.35], [3.64, 5.97, 18.38], [5.13, 11.01, 18.49], [5.13, 6.91, 18.49], [2.67, 8.96, 19.07], [3.66, 10.55, 19.42], [3.66, 7.37, 19.42], [0.97, 5.97, 19.71], [2.69, 5.97, 19.91], [5.23, 7.37, 20.19], [5.23, 10.55, 20.19], [0.99, 8.96, 20.57], [3.75, 6.92, 21.12], [3.76, 11.01, 21.15], [0.01, 5.98, 21.22], [1.84, 8.96, 22.31], [3.33, 8.02, 22.39], [3.32, 9.9, 22.44], [0.82, 6.0, 22.92], [1.88, 7.53, 23.31], [1.85, 10.34, 23.43], [4.41, 8.93, 23.63], [0.9, 8.9, 23.83], [3.44, 10.32, 24.19], [3.46, 7.51, 24.07], [4.38, 0.04, 24.57], [2.0, 9.71, 25.1], [2.03, 7.92, 25.03], [3.56, 8.84, 25.21], [2.97, 6.47, 43.89], [4.03, 4.48, 44.48], [-0.05, 4.48, 42.42], [1.25, 6.47, 42.33], [2.59, 6.47, 40.37], [3.89, 4.48, 40.41], [-0.05, 4.48, 38.44], [1.25, 6.47, 38.44], [2.57, 6.47, 36.49], [3.86, 4.48, 36.49], [-0.05, 4.48, 34.53], [1.25, 6.47, 34.53], [2.57, 6.47, 32.58], [3.86, 4.48, 32.58], [-0.07, 4.49, 30.58], [1.28, 6.44, 30.58], [2.56, 6.54, 28.57], [3.87, 4.53, 28.58], [-0.36, 4.25, 26.44], [1.36, 6.7, 26.51], [2.97, 10.45, 43.89], [4.03, 8.46, 44.48], [-0.05, 8.46, 42.42], [1.25, 10.45, 42.33], [2.59, 10.45, 40.37], [3.89, 8.46, 40.41], [-0.05, 8.46, 38.44], [1.25, 10.45, 38.44], [2.57, 10.45, 36.49], [3.86, 8.46, 36.49], [-0.05, 8.46, 34.53], [1.25, 10.45, 34.53], [2.57, 10.45, 32.58], [3.86, 8.46, 32.58], [0.02, 8.43, 30.7], [1.22, 10.46, 30.65], [2.57, 10.38, 28.74], [3.87, 8.45, 28.86], [4.93, 8.5, 26.8], [1.26, 10.31, 26.8], [2.97, 2.49, 43.89], [4.03, 0.5, 44.48], [-0.05, 0.5, 42.42], [1.25, 2.49, 42.33], [2.59, 2.49, 40.37], [3.89, 0.5, 40.41], [-0.05, 0.5, 38.44], [1.25, 2.49, 38.44], [2.57, 2.49, 36.49], [3.86, 0.5, 36.49], [-0.05, 0.5, 34.53], [1.25, 2.49, 34.53], [2.57, 2.49, 32.58], [3.86, 0.5, 32.58], [-0.05, 0.51, 30.62], [1.25, 2.5, 30.59], [2.59, 2.51, 28.62], [3.8, 0.45, 28.68], [-0.05, 0.27, 26.81], [1.11, 2.28, 26.78]], "largest_force_eV_per_A": 0.038}, "run_times": ["structure search with the learned potential PET-MAD and D3 (200 atoms): 434 s on 16 vCPUs (AMD EPYC).", "r²SCAN+rVV10 potentials and edges of a bulk crystal in our DFT code, 2 runs (2 to 14 atoms): 3 to 12 s each on 16 vCPUs (AMD EPYC).", "HSE06 band edges of a bulk crystal in our DFT code, 2 runs (2 to 14 atoms): 4 to 8 s each on 16 vCPUs (AMD EPYC).", "r²SCAN+rVV10 relaxation of a slab in our DFT code, 4 runs (60 to 200 atoms): 28 to 1,700 s each on 16 vCPUs (Intel Xeon).", "r²SCAN+rVV10 single point of a slab in our DFT code, 3 runs (60 to 200 atoms): 16 to 118 s each on 16 vCPUs (Intel Xeon)."]}